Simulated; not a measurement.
{"formula": "Ra2LuO3Cl", "space_group": "P4/nmm", "property": "effective masses", "method": {"name": "r²SCAN without spin–orbit coupling or phonons, as the bare bands' conductivity masses, averaged over each edge's carriers at 300 K", "program": "The DFT code and BoltzTraP2 26.3.1", "known_error": "In our tests against HSE06 with spin–orbit coupling, r²SCAN's mean masses were 8% off for the electrons of 12 semiconductors and 13% off for the holes of nine, which were mostly too light."}, "notes": ["A carrier's mass is the harmonic mean over directions.", "The distance to the next band is the least at one k-point, among the states within 0.1 eV of the edge.", "Spin–orbit coupling on its heavy atoms can change the masses markedly.", "r²SCAN puts lutetium's filled 4f level too high, so it may form the valence top here or mix into it, where a real crystal's doesn't.", "Values are capped at 50 mₑ. A heavier mass is only rough, and the interpolation's noise can make it far too light.", "The remaining notes are on the crystal's structure and ground state.", "Nearly all the compounds of Ra from which the hull is built are copies of like elements' compounds, so a missing competing phase is likelier than usual.", "The gap in r²SCAN is typically 20 to 30% too narrow, by our tests.", "With spin–orbit coupling a gap in r²SCAN is usually too narrow, so it needn't be nearer the real one than the gap without."], "structure": {"origin_choice": 2, "cell": {"a": 4.387, "c": 15.301}, "sites": [["Ra", "2c", 0.25, 0.25, 0.0955], ["Ra", "2c", 0.25, 0.25, 0.3522], ["Lu", "2c", 0.25, 0.25, 0.784], ["O", "2c", 0.25, 0.25, 0.9201], ["O", "4f", 0.75, 0.25, 0.237], ["Cl", "2c", 0.25, 0.25, 0.5775]], "relaxed_in": "r²SCAN", "starting_structure": "a guess, made by putting other elements into a known structure and scaling its cell"}, "values": {"electron_mass_mₑ": 0.67, "electron_masses_by_direction_mₑ": {"in the ab plane": 0.5, "along c": 2.1}, "electron_density_of_states_mass_mₑ": 0.72, "effective_density_of_conduction_states_at_300_K_per_cm3": 1.5e+19, "conduction_bottom_at": "Γ", "distance_to_the_next_conduction_band_eV": 0.08, "hole_mass_mₑ": 1.8, "hole_masses_by_direction_mₑ": {"in the ab plane": 1.2, "along c": "over 50"}, "hole_density_of_states_mass_mₑ": 5.7, "effective_density_of_valence_states_at_300_K_per_cm3": 3.4e+20, "valence_top_at": "Z", "distance_to_the_next_valence_band_eV": 0.0}, "ground_state": {"method": "r²SCAN", "program": "dft", "energy_above_hull_meV_per_atom": 0, "magnetic_order": "none"}, "notes_on_the_results": {"notes": ["The valence band comes within 0.02 eV of its top at Γ too.", "Holes, whose edge lies at Z: 1.23 mₑ in the ab plane and 1400 along c, with a harmonic mean of 1.84. Their band comes within 0.02 eV of that edge at Γ, where the gap counts as direct. Their density-of-states mass, with all bands and valleys, is 5.65 mₑ. Four bands meet at the edge, to within 5 meV."]}, "run_times": {"this_property": ["r²SCAN single point with band energies, 3 runs (14 atoms, 32 k-points): from 20 s (bands at 1 k-point) to 41 s (bands at 30 k-points) on 4 vCPUs (Intel Xeon), summing to 82 s.", "r²SCAN single point with band energies, 4 runs (14 atoms, 32 k-points): from 20 s (bands at 68 k-points) to 70 s (bands at 320 k-points) on 16 vCPUs (Intel Xeon), summing to 3.0 min.", "BoltzTraP2, band interpolation and Boltzmann transport (14 atoms, 6 bands, 162 irreducible k-points): 8 s on 4 vCPUs (AMD EPYC).", "Together these used 55 vCPU-minutes."]}}